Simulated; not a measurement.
{"property": "how strain changes a point defect's energies", "host": "bixbyite In2O3", "formula": "In2O3", "defect": "Sn on a site of In paired with a vacancy of In", "symbol": "Sn_In–v_In", "method": "Plane-wave PAW DFT, in a supercell of 160 sites with one k-point away from Γ, Gaussian smearing of 0.01 eV and no symmetry, at 0 K and without vibrations, dispersion or spin–orbit coupling. Each charge starts from its own lowest site, structure and spin, which a search of many sites, rebonded shapes and random moves had found in r²SCAN and HSE06, without strain and with an older build. HSE06 relaxed the atoms to 0.005 eV/Å without strain, and to 0.01 at each strain of the series. DD-r²SCAN and r²SCAN each moved the atoms again, without strain. Each method has its own lattice and elastic constants, and its cutoff's middle is 510 eV in HSE06, 570 eV in DD-r²SCAN and 570 eV in r²SCAN. DD-r²SCAN is a dielectric-dependent global hybrid on r²SCAN, whose 23.2% of exact exchange is the inverse of r²SCAN's optical permittivity. Each relaxed cell was searched for lower electronic states. A strained one starts from the unstrained structure and magnetic order, so another form may come lower under strain. Dipoles come from the stress less the perfect supercell's, averaged over the defect's own symmetry. Charged formation energies have Kumagai and Oba's correction, with r²SCAN's static permittivity and its slope in the strain. Their dipoles take the band edge's own slope, in place of the program's estimated offset.", "known_error": "Against measurements, and as a share of their mean size, HSE06 missed the volumes of 12 dopants in Si, Ge, GaAs and diamond by 20% on average, the pressure shifts of 16 levels in Si, Ge, GaAs and InP by 19%, and the traceless dipoles of 6 defects in Si and diamond by 26%, with every clear sign right. Most of those levels' shifts are largely the band's own. No other host was checked, and so no oxide or nitride.", "definitions": "Strain and stress are positive in tension. The conventional cell's a lies along x and its b in the plane of x and y, and tensors are listed as xx, yy, zz, yz, xz and xy. The elastic dipole is minus the formation energy's slope in the strain, with the atoms' chemical potentials fixed. The relaxation volume is that energy's slope in the pressure, where 1 Å³ is 6.24 meV/GPa. It's the crystal's change of volume at a fixed number of sites. An atom's listed neighbours are only its nearest, and may leave out bonds that are over about a tenth longer. So these volumes and the series leave out the new site that a vacancy's atom may take elsewhere, which its formation volume and enthalpy would include. A charged defect's values depend on where its electrons go, and have the Fermi level tied to the valence band's top unless they name the conduction band. Where a strain splits either edge, dipoles and slopes take its mean, while the series takes the highest valence state and the lowest conduction one. Under biaxial strain the crystal is a film on the named plane with a free face, and under uniaxial stress a bar along the named direction with free sides, both by linear elasticity. Slopes are for the printed orientation under each equivalent plane or direction. The series takes at each sign the one that lowers the energy most, as if the defect could turn. The values hold only for the printed form and its copies under the host's symmetry. Any form on an unlike site or along an unlike bond wasn't strained, though it can lie close in energy and have slopes of the other sign.", "notes": ["By the search it can also take the charge +1 and +2, at which it wasn't strained."], "host_crystal": {"space_group": "Ia-3", "a_b_c_Å": {"HSE06": [10.139, 10.139, 10.139], "DD-r²SCAN": [10.079, 10.079, 10.079], "r²SCAN": [10.157, 10.157, 10.157]}, "volume_per_atom_Å3": {"HSE06": 13.03, "DD-r²SCAN": 12.8, "r²SCAN": 13.1}, "bulk_modulus_GPa": {"HSE06": 171, "DD-r²SCAN": 186, "r²SCAN": 169}, "elastic_constants_in_HSE06_GPa": {"C11": 260, "C12": 127, "C44": 67}, "band_gap_eV": {"HSE06": 2.64, "DD-r²SCAN": 3.67, "r²SCAN": 1.67}, "gap_under_pressure_meV_per_GPa": {"HSE06": 37.1, "DD-r²SCAN": 35.6, "r²SCAN": 33.7}, "dipole_to_add_per_unit_charge_for_the_conduction_band_in_HSE06_eV": [6.3, 6.3, 6.3, 0.0, 0.0, 0.0]}, "states": [{"charge": -2, "net_spin_μB": 0, "structure_in_HSE06": {"point_group_within_0.1_Å": "1", "in_words": "One Sn has 6 O at 2.00 to 2.19 Å, and lies on a site of In, which in the perfect crystal has 6 neighbours at a mean 2.19 Å. A site of In, which in the perfect crystal has 6 neighbours at a mean 2.18 Å, is empty, with 6 O at 2.42 to 2.53 Å from its middle. The host's other largest moves are O by 0.38 Å, O by 0.30 Å and O by 0.30 Å.", "nearest_atoms_Å": ["Sn 0.01 -1.08 -1.26", "O -1.44 -0.60 0.03", "O 1.48 -0.09 -0.25", "O 0.88 -2.66 -0.22", "O -0.91 -2.58 -2.38", "O 1.27 -0.42 -2.87", "O -1.35 0.11 -2.49", "O -1.16 2.54 -0.33", "O 1.15 -0.38 2.85", "O 1.46 2.69 2.43", "O -1.62 2.25 2.74"]}, "Bader_charges_and_volumes_in_HSE06": "Sn +2.54 e and 10.7 Å³; the perfect host's In +1.97 e and 12.1 Å³; the perfect host's O -1.32 e and 13.6 Å³", "elastic_dipole_eV": {"HSE06": [3.7, 4.0, 5.0, -1.1, -2.6, 2.0], "DD-r²SCAN": [3.6, 3.8, 5.0, -1.4, -3.0, 2.4], "r²SCAN": [2.6, 2.8, 3.9, -1.4, -2.8, 2.2]}, "relaxation_volume_Å3": {"HSE06": 4.0, "DD-r²SCAN": 3.6, "r²SCAN": 3.0}, "relaxation_volume_with_the_Fermi_level_at_the_conduction_band_Å3": {"HSE06": -7.9, "DD-r²SCAN": -7.8, "r²SCAN": -7.8}, "slopes_of_the_formation_energy": {"meV_per_%_of_biaxial_strain": {"(0 0 1)": {"HSE06": -28, "DD-r²SCAN": -24, "r²SCAN": -16}, "(0 1 0)": {"HSE06": -48, "DD-r²SCAN": -48, "r²SCAN": -37}, "(1 0 0)": {"HSE06": -54, "DD-r²SCAN": -51, "r²SCAN": -41}}, "meV_per_%_of_strain_under_uniaxial_stress": {"[1 1 0]": {"HSE06": -36, "DD-r²SCAN": -40, "r²SCAN": -34}, "[1 -1 0], [1 0 1]": {"HSE06": 18, "DD-r²SCAN": 23, "r²SCAN": 24}, "[1 0 -1]": {"HSE06": -51, "DD-r²SCAN": -56, "r²SCAN": -49}, "[0 1 -1]": {"HSE06": -33, "DD-r²SCAN": -36, "r²SCAN": -32}, "[0 1 1]": {"HSE06": -4, "DD-r²SCAN": 1, "r²SCAN": 4}}}}], "agreement_of_the_methods": "Each of the defect's volumes and slopes has 3 methods. Of the 9 that aren't close to zero, they agree on every sign, and their range is a median 23% of the largest size.", "series_in_HSE06": {"hydrostatic_pressure": {"volume_change_%": [-1.5, 0.0, 1.5], "pressure_GPa": [2.66, 0.0, -2.47], "band_gap_eV": [2.734, 2.637, 2.543], "charge_-2": {"change_in_formation_energy_meV": [57, 0, -72], "mean_distance_from_Sn_to_its_6_nearest_O_Å": [2.082, 2.091, 2.1], "mean_distance_from_an_empty_site_of_In_to_its_neighbours_Å": [2.432, 2.464, 2.495]}}, "biaxial_strain_on_(0 0 1)_unless_another_is_named": {"strain_%": [-2.0, -1.0, 0.0, 1.0, 2.0], "stress_GPa": [-5.54, -2.7, 0.0, 2.56, 4.99], "volume_change_per_unit_strain": 1.02, "band_gap_eV": [2.72, 2.685, 2.637, 2.558, 2.467], "rise_of_the_valence_top_beyond_its_mean_slope_meV": [38, 15, 0, 13, 33], "charge_-2": {"plane": ["(0 0 1)", "(0 0 1)", null, "(1 0 0)", "(1 0 0)"], "change_in_formation_energy_meV": [-81, -18, 0, -94, -228], "mean_distance_from_Sn_to_its_6_nearest_O_Å": [2.075, 2.083, 2.091, 2.096, 2.101], "mean_distance_from_an_empty_site_of_In_to_its_neighbours_Å": [2.426, 2.444, 2.464, 2.487, 2.51]}}, "uniaxial_stress_along_[1 1 0]_unless_another_is_named": {"strain_%": [-1.0, 0.0, 1.0], "stress_GPa": [-1.81, 0.0, 1.74], "volume_change_per_unit_strain": 0.35, "band_gap_eV": [2.654, 2.637, 2.612], "rise_of_the_valence_top_beyond_its_mean_slope_meV": [5, 0, 3], "charge_-2": {"direction": ["[1 0 1]", null, "[1 0 -1]"], "change_in_formation_energy_meV": [-35, 0, -61], "mean_distance_from_Sn_to_its_6_nearest_O_Å": [2.089, 2.091, 2.093], "mean_distance_from_an_empty_site_of_In_to_its_neighbours_Å": [2.458, 2.464, 2.472]}}}, "run_times": ["HSE06 relaxation and search for lower states of the perfect supercell, in the DFT code (160 atoms): 33 s on one H200.", "HSE06 relaxation and search for lower states, in the DFT code (159 atoms): 33 s on one H100.", "HSE06 relaxations and searches for lower states under strain of the perfect supercell, in the DFT code (160 atoms): 53 s on one H100.", "HSE06 relaxations and searches for lower states under strain of the perfect supercell, in the DFT code, 4 runs (160 atoms): 63 to 116 s each on one H200.", "HSE06 relaxations and searches for lower states under strain, in the DFT code (159 atoms): 247 s on one H100.", "DD-r²SCAN relaxation and search for lower states of the perfect supercell, in the DFT code (160 atoms): 50 s on one H100.", "DD-r²SCAN relaxation and search for lower states, in the DFT code (159 atoms): 43 s on one H100.", "r²SCAN relaxation and search for lower states of the perfect supercell, in the DFT code (160 atoms): 91 s on 16 vCPUs (AMD EPYC).", "r²SCAN relaxation and search for lower states, in the DFT code (159 atoms): 90 s on 16 vCPUs (AMD EPYC)."]}